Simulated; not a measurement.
{"material": "Fm-3m NbN(100) on Aea2 Si₂CN₄(100)", "family": "metals on semiconductors and insulators", "design": {"substrate": "Si2CN4", "film": "NbN", "fit": 1}, "method": "One abrupt interface between two stoichiometric slabs in vacuum, at 0 K, with the film strained to the substrate. Indices are on the axes of each space group's standard setting. Each crystal was relaxed beforehand in r²SCAN+rVV10 in VASP. The learned potential PET-MAD ranked its faces and endings, and with D3 chose the arrangement, and but for magnetic metals and some other magnets set the film's thinning and inner displacements and each slab's far face, which DFT holds as they are. r²SCAN+rVV10 in our DFT code (PAW, 480 eV, dipole correction) relaxed up to 6 Å on each side of the interface, and the same atoms of each slab alone, for up to three pairs of endings. The values are those of the pair with the highest work of separation less the cost of its two cuts, which is the potential's less what the bare slabs gain in DFT. Band edges are those of the unstrained bulk crystals in HSE06, plus any spin–orbit shift from r²SCAN in VASP, lined up by the atoms' potentials in each slab's middle, and followed to the interface along any field there.", "check_against_measurements": {"summary": "The barriers were compared with published measurements on 249 pairs, whatever face was measured and with a pair's two barriers related by its measured gap, and were 0.45 eV off for electrons and 0.53 for holes (root mean square), with the largest misses on wide gaps. Their differences between two substrates under one metal beat predicting none, though for electrons only narrowly without the gaps of over 5 eV, but those between two metals on one substrate didn't: they were 0.44 eV off against 0.38, though 70% of those measured at 0.2 eV or more had the right sign. The works were compared with those of 62 pairs, mostly from liquid drops on ceramics or glass and then raised by 28% (the median by which the solid metals' calculated surface energies exceed their liquids' measured surface tensions), and were 0.76 J/m² too high on average, most of all on nitrides, SiC and diamond, and their differences were worse than predicting none (1.04 against 0.54 J/m²). The dipole is unchecked. Where two metals' barriers were calculated to differ by 0.65 eV or more, the measured difference was typically a third of that, so a ranking of metals is the calculation's, and may not hold in real contacts. The 25 electron barriers that were calculated at 0.6 eV or less, with 1.5 eV or more for holes, were 0.5 eV too low on average. About a fifth of the library was added after this comparison: most of its magnets, ordered alloys and semimetals, every crystal of over 24 atoms, and those with Pr, Nd or a noble gas. Eleven electron barriers with those metals, seven of them Cr's, were then 0.77 eV off, or 0.43 without Cr on BN, which was 2.2 eV too low. Three more were stopped unfinished.", "properties": {"electron barrier": {"bar": "missed, with an error in a change of substrate of 0.63 eV, against a bar of 0.40 and 1.31 for predicting no change", "least_change_taken_as_resolved": "0.65 eV"}, "hole barrier": {"bar": "missed, with an error in a change of substrate of 0.80 eV, against a bar of 0.40 and 1.71 for predicting no change", "least_change_taken_as_resolved": "0.8 eV"}}, "failed": {"a barrier's change between two metals on one substrate": "an error of 0.44 eV, against a bar of 0.40 and 0.38 for predicting no change", "work of separation": "an error in a change of 1.04 J/m², against a bar of 0.45 and 0.54 for predicting no change"}}, "known_limit": "Against measurements of liquid metals on crystals with a gap, this method's works of separation did worse than predicting no change. They are those of ideal, clean faces, and can be many times the measured ones, above all on diamond, SiC and nitrides. Our DFT code often warns that a k-mesh, which is shifted off Γ, lacks the crystal's symmetry. For 107 bulk crystals with that warning, the HSE06 gaps were within 0.1 eV of VASP's. Its effect on the slabs is untested.", "warnings": ["Nothing tests how far the two crystals would react in time, or whether this interface could be grown. Other faces, endings or oxygen contents can give very different values."], "substrate": {"formula": "Si2CN4", "space_group": "Aea2", "lattice_lengths_A": [5.447, 13.937, 4.835], "face": "(100)", "cells_in_the_ending": 1, "outer_planes_before_relaxing": "SiN, CN₂ at 0.7 Å, SiN at 1.3 Å, SiN at 2.8 Å", "on_the_relaxed_bare_face": "each element's outermost atom lies at a depth of 0.0 Å for N, 0.4 Å for C and 0.5 Å for Si", "hse06_gap_eV": 5.77, "r2scan_rvv10_gap_without_spin_orbit_coupling_eV": 4.9, "spin_orbit_coupling_included": false, "bare_ionisation_energy_eV": 7.69, "bare_electron_affinity_eV": 1.92}, "film": {"formula": "NbN", "space_group": "Fm-3m", "lattice_lengths_A": [4.404, 4.404, 4.404], "face": "(100)", "cells_in_the_ending": 1, "outer_planes_before_relaxing": "NbN, NbN at 2.2 Å", "on_the_relaxed_bare_face": "each element's outermost atom lies at a depth of 0.0 Å for N and 0.3 Å for Nb", "note": "The lattice lengths are the unstrained crystal's, and the bare levels the strained film's.", "bare_work_function_eV": 2.99}, "fit": "10 cells of NbN(100) on 3 of Si₂CN₄(100), with [01-2] along [01-3], in 101.1 Å² and 267 atoms; the film is strained by +4.2% and +0.1% in the plane and −0.5% along its normal", "values": {"electron_barrier_eV": 3.07, "hole_barrier_eV": 2.7, "work_of_separation_J_per_m2": 1.64, "shortest_distance_across_A": 1.78, "interface_dipole_eV": -2.0}, "standard_errors": {}, "definitions": {"electron_barrier_eV": "The substrate's conduction edge less the Fermi level.", "hole_barrier_eV": "The Fermi level less the substrate's valence edge.", "work_of_separation_J_per_m2": "The energy to part the interface into two relaxed slabs, with the film still strained.", "shortest_distance_across_A": "The shortest distance between an atom of the substrate and one of the film.", "interface_dipole_eV": "How far joining raises the film's levels against the substrate's, from where a common vacuum level puts them."}, "search": ["the learned potential PET-MAD, with D3's dispersion, relaxed 32 placings, and has a work of separation of 1.54 J/m² for this one", "Si₂CN₄ ends, before relaxing and in one cell of its face, in SiN, CN₂ at 0.7 Å, SiN at 1.3 Å, SiN at 2.8 Å", "NbN ends, before relaxing and in one cell of its face, in NbN, NbN at 2.2 Å"], "other_endings": [], "bonding": "shortest distance across 1.78 Å (N–Si, the film's atom first); contacts within 1.17 times their covalent radii and 0.7 Å of both atoms' shortest: N–Si 1.0 per nm² at 1.78 Å, Nb–N 6.9 per nm² at 2.08–2.63 Å, Nb–Si 2.0 per nm² at 2.62–2.63 Å", "structure": {"cell_A": [[7.253, 6.968, 0.0], [-7.253, 6.968, 0.0], [0.0, 0.0, 44.8]], "symbols": "N Si N C N Si N N Si N C N Si N N Si N C N Si N N Si N C N Si N N Si N C N Si N N Si N C N Si N N Si N C N Si N N Si N C N Si N N Si N C N Si N N Si N C N Si N N Si N C N Si N N Si N C N Si N N Si N C N Si N N Si N C N Si N N Si N C N Si N N Si N C N Si N N Si N C N Si N N Si N C N Si N N Si N C N Si N N Si N C N Si N N Si N C N Si N Nb N Nb N Nb N Nb N Nb N Nb N Nb N Nb N Nb N Nb N Nb N Nb N Nb N Nb N Nb N Nb N Nb N Nb N Nb N Nb N Nb N Nb N Nb N Nb N Nb N Nb N Nb N Nb N Nb N Nb N Nb N Nb N Nb N Nb N Nb N Nb N Nb N Nb N Nb N Nb N Nb N Nb N Nb N Nb N Nb N Nb N Nb N Nb N Nb N Nb N Nb N Nb N Nb N Nb N Nb N Nb N Nb N Nb N Nb N Nb N", "substrate_atoms": 147, "positions_from_the_learned_potential_A": [[1.68, 9.65, 7.08], [0.19, 9.3, 7.57], [-0.53, 7.8, 7.5], [-0.29, 6.6, 7.54], [-4.99, 5.42, 7.57], [2.4, 10.76, 8.1], [-0.75, 10.46, 8.37], [1.68, 10.71, 9.71], [0.0, 11.07, 9.83], [-0.27, 12.73, 10.01], [2.2, 6.93, 10.31], [2.19, 8.1, 10.6], [2.42, 9.76, 10.94], [-0.75, 10.16, 11.1], [1.68, 10.14, 12.45], [0.01, 9.78, 12.6], [-0.27, 8.16, 12.99], [-0.24, 6.97, 13.13], [-5.11, 5.77, 13.27], [2.42, 11.12, 13.66], [-0.74, 10.77, 13.81], [1.68, 10.77, 15.17], [0.01, 11.12, 15.33], [-0.27, 12.74, 15.71], [2.18, 6.97, 15.85], [2.14, 8.16, 15.99], [2.42, 9.78, 16.38], [-0.74, 10.14, 16.53], [1.68, 10.14, 17.9], [0.01, 9.78, 18.05], [-0.27, 8.16, 18.43], [-0.24, 6.97, 18.58], [-5.11, 5.77, 18.72], [2.42, 11.12, 19.1], [-0.74, 10.77, 19.26], [1.65, 10.75, 20.6], [-0.02, 11.06, 20.8], [-0.33, 12.66, 21.29], [2.21, 6.98, 21.37], [2.15, 8.17, 21.6], [2.4, 9.84, 21.84], [-0.73, 10.02, 22.02], [1.66, 10.34, 23.33], [0.05, 9.8, 23.57], [0.13, 8.11, 24.23], [-0.22, 6.96, 23.94], [-4.32, 6.0, 23.82], [2.64, 11.25, 24.48], [-0.87, 10.58, 24.73], [-3.15, 9.65, 7.08], [-4.64, 9.3, 7.57], [-5.37, 7.8, 7.5], [-5.12, 6.6, 7.54], [4.68, 5.42, 7.57], [-2.44, 10.76, 8.1], [1.66, 3.5, 8.37], [-3.16, 10.71, 9.71], [2.42, 4.1, 9.83], [2.15, 5.76, 10.01], [-2.63, 6.93, 10.31], [-2.65, 8.1, 10.6], [-2.41, 9.76, 10.94], [1.67, 3.19, 11.1], [-3.15, 10.14, 12.45], [2.42, 2.82, 12.6], [-5.11, 8.16, 12.99], [-5.08, 6.97, 13.13], [4.56, 5.77, 13.27], [-2.41, 11.12, 13.66], [1.68, 3.8, 13.81], [-3.15, 10.77, 15.17], [2.42, 4.15, 15.33], [2.14, 5.77, 15.71], [-2.66, 6.97, 15.85], [-2.69, 8.16, 15.99], [-2.41, 9.78, 16.38], [1.68, 3.17, 16.53], [-3.15, 10.14, 17.9], [2.42, 2.82, 18.05], [-5.11, 8.16, 18.43], [-5.08, 6.97, 18.58], [4.56, 5.77, 18.72], [-2.41, 11.12, 19.1], [1.68, 3.8, 19.26], [-3.14, 10.73, 20.63], [2.44, 4.15, 20.77], [2.21, 5.79, 21.19], [-2.66, 7.0, 21.38], [-2.77, 8.14, 21.77], [-2.44, 9.8, 21.9], [1.7, 3.12, 21.96], [-3.23, 10.39, 23.35], [2.36, 3.04, 23.54], [-4.83, 8.37, 24.28], [-4.57, 7.17, 24.0], [4.75, 5.92, 24.59], [-2.44, 11.14, 24.65], [1.58, 4.18, 24.54], [-0.73, 2.68, 7.08], [-2.22, 2.33, 7.57], [4.3, 7.8, 7.5], [4.55, 6.6, 7.54], [-0.15, 5.42, 7.57], [-0.02, 3.79, 8.1], [-3.17, 3.5, 8.37], [-0.74, 3.74, 9.71], [-2.42, 4.1, 9.83], [-2.69, 5.76, 10.01], [7.04, 6.93, 10.31], [-0.23, 1.13, 10.6], [0.0, 2.79, 10.94], [-3.16, 3.19, 11.1], [-0.74, 3.17, 12.45], [-2.41, 2.82, 12.6], [4.56, 8.16, 12.99], [4.59, 6.97, 13.13], [-0.27, 5.77, 13.27], [0.01, 4.15, 13.66], [-3.15, 3.8, 13.81], [-0.74, 3.8, 15.17], [-2.41, 4.15, 15.33], [-2.69, 5.77, 15.71], [7.01, 6.97, 15.85], [-0.27, 1.2, 15.99], [0.01, 2.82, 16.38], [-3.15, 3.17, 16.53], [-0.74, 3.17, 17.9], [-2.41, 2.82, 18.05], [4.56, 8.16, 18.43], [4.59, 6.97, 18.58], [-0.27, 5.77, 18.72], [0.01, 4.15, 19.1], [-3.15, 3.8, 19.26], [-0.74, 3.79, 20.61], [-2.4, 4.2, 20.74], [-2.62, 5.86, 21.03], [7.05, 6.89, 21.26], [-0.12, 1.12, 21.27], [0.04, 2.74, 21.74], [-3.18, 3.26, 21.95], [-0.73, 3.03, 23.25], [-2.4, 2.64, 23.34], [4.77, 7.88, 23.18], [4.77, 6.9, 23.85], [-0.58, 5.82, 23.74], [-0.14, 4.22, 24.38], [-3.23, 3.15, 24.72], [4.03, 4.13, 37.45], [4.75, 6.22, 37.72], [4.74, 6.22, 35.54], [4.01, 4.13, 35.37], [4.03, 4.12, 33.22], [4.76, 6.21, 33.22], [4.64, 6.4, 31.03], [4.24, 4.21, 30.99], [3.92, 4.2, 28.73], [4.92, 6.2, 28.86], [4.66, 6.43, 26.76], [4.09, 4.03, 26.28], [1.13, 2.74, 37.45], [1.85, 4.83, 37.72], [1.84, 4.83, 35.54], [1.11, 2.74, 35.37], [1.13, 2.73, 33.22], [1.86, 4.82, 33.22], [2.08, 4.87, 31.03], [1.01, 2.89, 31.09], [1.3, 2.72, 28.91], [1.74, 4.89, 28.84], [1.92, 4.64, 26.63], [1.06, 2.7, 26.78], [5.48, 8.31, 37.45], [-1.05, 3.43, 37.72], [-1.06, 3.44, 35.54], [5.46, 8.31, 35.37], [5.48, 8.3, 33.22], [-1.05, 3.43, 33.22], [-1.14, 3.62, 31.06], [5.7, 8.39, 31.06], [5.34, 8.37, 28.85], [-0.9, 3.43, 28.82], [-1.25, 3.49, 26.64], [5.58, 8.33, 26.63], [-1.77, 8.31, 37.45], [-1.05, 10.4, 37.72], [-1.06, 10.41, 35.54], [-1.79, 8.31, 35.37], [-1.77, 8.3, 33.22], [-1.05, 10.39, 33.22], [-0.85, 10.46, 31.04], [-1.89, 8.46, 31.08], [-1.57, 8.3, 28.88], [-1.16, 10.46, 28.89], [-0.79, 10.31, 26.77], [-1.72, 8.32, 26.69], [-4.67, 6.92, 37.45], [-3.95, 9.01, 37.72], [-3.96, 9.01, 35.54], [-4.69, 6.92, 35.37], [-4.67, 6.91, 33.22], [-3.95, 9.0, 33.22], [-4.04, 9.19, 31.04], [-4.44, 6.99, 31.11], [-4.79, 7.0, 28.95], [-3.76, 9.0, 28.84], [-4.13, 8.96, 26.78], [-4.67, 6.91, 26.77], [-0.32, 12.49, 37.45], [0.4, 0.65, 37.72], [0.39, 0.65, 35.54], [-0.34, 12.5, 35.37], [-0.32, 12.48, 33.22], [0.4, 0.64, 33.22], [0.61, 0.7, 31.06], [-0.46, 12.65, 31.11], [-0.17, 12.43, 28.95], [0.27, 0.7, 28.89], [0.53, 0.66, 26.91], [-0.24, 12.55, 26.78], [-0.32, 5.52, 37.45], [0.4, 7.61, 37.72], [0.39, 7.62, 35.54], [-0.34, 5.53, 35.37], [-0.32, 5.52, 33.22], [0.4, 7.61, 33.22], [0.31, 7.77, 31.03], [-0.08, 5.59, 31.08], [-0.41, 5.59, 28.89], [0.6, 7.59, 28.83], [0.43, 7.76, 26.75], [-0.25, 5.61, 26.72], [-3.22, 4.13, 37.45], [-2.5, 6.22, 37.72], [-2.51, 6.22, 35.54], [-3.24, 4.13, 35.37], [-3.22, 4.12, 33.22], [-2.5, 6.21, 33.22], [-2.26, 6.26, 31.07], [-3.35, 4.28, 31.14], [-3.04, 4.1, 29.02], [-2.61, 6.31, 28.91], [-2.26, 6.28, 26.91], [-3.2, 4.32, 26.96], [1.13, 9.71, 37.45], [1.85, 11.79, 37.72], [1.84, 11.8, 35.54], [1.11, 9.71, 35.37], [1.13, 9.7, 33.22], [1.86, 11.79, 33.22], [1.73, 11.98, 31.09], [1.34, 9.77, 31.09], [1.03, 9.77, 28.9], [2.01, 11.79, 28.96], [1.8, 11.9, 26.86], [1.28, 9.74, 26.7], [2.58, 6.92, 37.45], [3.3, 9.01, 37.72], [3.29, 9.01, 35.54], [2.56, 6.92, 35.37], [2.58, 6.91, 33.22], [3.31, 9.0, 33.22], [3.51, 9.04, 31.04], [2.46, 7.06, 31.05], [2.75, 6.87, 28.82], [3.19, 9.08, 28.86], [3.49, 9.14, 26.71], [2.61, 7.0, 26.63]], "relaxed_positions_A": [[1.68, 9.65, 7.08], [0.19, 9.3, 7.57], [-0.53, 7.8, 7.5], [-0.29, 6.6, 7.54], [-4.99, 5.42, 7.57], [2.4, 10.76, 8.1], [-0.75, 10.46, 8.37], [1.68, 10.71, 9.71], [0.0, 11.07, 9.83], [-0.27, 12.73, 10.01], [2.2, 6.93, 10.31], [2.19, 8.1, 10.6], [2.42, 9.76, 10.94], [-0.75, 10.16, 11.1], [1.68, 10.14, 12.45], [0.01, 9.78, 12.6], [-0.27, 8.16, 12.99], [-0.24, 6.97, 13.13], [-5.11, 5.77, 13.27], [2.42, 11.12, 13.66], [-0.74, 10.77, 13.81], [1.68, 10.77, 15.17], [0.01, 11.12, 15.33], [-0.27, 12.74, 15.71], [2.18, 6.97, 15.85], [2.14, 8.16, 15.99], [2.42, 9.78, 16.38], [-0.74, 10.14, 16.53], [1.68, 10.14, 17.9], [0.01, 9.78, 18.05], [-0.27, 8.16, 18.43], [-0.24, 6.97, 18.58], [-5.11, 5.77, 18.72], [2.42, 11.12, 19.1], [-0.74, 10.77, 19.26], [1.65, 10.76, 20.6], [-0.02, 11.05, 20.81], [-0.36, 12.66, 21.28], [2.19, 6.98, 21.37], [2.12, 8.17, 21.55], [2.4, 9.83, 21.84], [-0.73, 10.01, 22.02], [1.67, 10.31, 23.34], [0.05, 9.76, 23.58], [0.11, 8.08, 24.2], [-0.24, 6.93, 23.94], [-4.3, 6.0, 23.89], [2.64, 11.23, 24.51], [-0.88, 10.54, 24.75], [-3.15, 9.65, 7.08], [-4.64, 9.3, 7.57], [-5.37, 7.8, 7.5], [-5.12, 6.6, 7.54], [4.68, 5.42, 7.57], [-2.44, 10.76, 8.1], [1.66, 3.5, 8.37], [-3.16, 10.71, 9.71], [2.42, 4.1, 9.83], [2.15, 5.76, 10.01], [-2.63, 6.93, 10.31], [-2.65, 8.1, 10.6], [-2.41, 9.76, 10.94], [1.67, 3.19, 11.1], [-3.15, 10.14, 12.45], [2.42, 2.82, 12.6], [-5.11, 8.16, 12.99], [-5.08, 6.97, 13.13], [4.56, 5.77, 13.27], [-2.41, 11.12, 13.66], [1.68, 3.8, 13.81], [-3.15, 10.77, 15.17], [2.42, 4.15, 15.33], [2.14, 5.77, 15.71], [-2.66, 6.97, 15.85], [-2.69, 8.16, 15.99], [-2.41, 9.78, 16.38], [1.68, 3.17, 16.53], [-3.15, 10.14, 17.9], [2.42, 2.82, 18.05], [-5.11, 8.16, 18.43], [-5.08, 6.97, 18.58], [4.56, 5.77, 18.72], [-2.41, 11.12, 19.1], [1.68, 3.8, 19.26], [-3.14, 10.73, 20.62], [2.43, 4.14, 20.78], [2.2, 5.78, 21.2], [-2.68, 7.0, 21.39], [-2.79, 8.14, 21.76], [-2.44, 9.8, 21.91], [1.7, 3.1, 21.95], [-3.24, 10.38, 23.35], [2.35, 3.01, 23.56], [-4.83, 8.36, 24.34], [-4.56, 7.17, 24.05], [4.76, 5.9, 24.58], [-2.44, 11.13, 24.65], [1.56, 4.12, 24.57], [-0.73, 2.68, 7.08], [-2.22, 2.33, 7.57], [4.3, 7.8, 7.5], [4.55, 6.6, 7.54], [-0.15, 5.42, 7.57], [-0.02, 3.79, 8.1], [-3.17, 3.5, 8.37], [-0.74, 3.74, 9.71], [-2.42, 4.1, 9.83], [-2.69, 5.76, 10.01], [7.04, 6.93, 10.31], [-0.23, 1.13, 10.6], [0.0, 2.79, 10.94], [-3.16, 3.19, 11.1], [-0.74, 3.17, 12.45], [-2.41, 2.82, 12.6], [4.56, 8.16, 12.99], [4.59, 6.97, 13.13], [-0.27, 5.77, 13.27], [0.01, 4.15, 13.66], [-3.15, 3.8, 13.81], [-0.74, 3.8, 15.17], [-2.41, 4.15, 15.33], [-2.69, 5.77, 15.71], [7.01, 6.97, 15.85], [-0.27, 1.2, 15.99], [0.01, 2.82, 16.38], [-3.15, 3.17, 16.53], [-0.74, 3.17, 17.9], [-2.41, 2.82, 18.05], [4.56, 8.16, 18.43], [4.59, 6.97, 18.58], [-0.27, 5.77, 18.72], [0.01, 4.15, 19.1], [-3.15, 3.8, 19.26], [-0.74, 3.79, 20.61], [-2.4, 4.2, 20.75], [-2.64, 5.85, 21.03], [7.03, 6.89, 21.24], [-0.15, 1.12, 21.21], [0.04, 2.73, 21.73], [-3.19, 3.25, 21.95], [-0.74, 3.0, 23.23], [-2.4, 2.64, 23.35], [4.69, 7.89, 23.22], [4.74, 6.89, 23.85], [-0.59, 5.79, 23.78], [-0.16, 4.18, 24.41], [-3.17, 3.22, 24.75], [3.91, 4.12, 37.51], [4.63, 6.21, 37.78], [4.62, 6.22, 35.59], [3.89, 4.13, 35.43], [3.91, 4.12, 33.28], [4.63, 6.21, 33.28], [4.51, 6.33, 31.09], [4.08, 4.17, 30.95], [3.87, 4.17, 28.66], [4.8, 6.15, 28.91], [4.55, 6.35, 26.8], [4.11, 4.03, 26.28], [1.01, 2.73, 37.51], [1.73, 4.82, 37.78], [1.71, 4.82, 35.59], [0.99, 2.73, 35.43], [1.01, 2.72, 33.28], [1.73, 4.81, 33.28], [1.93, 4.71, 31.12], [0.89, 2.72, 31.16], [1.16, 2.61, 29.0], [1.7, 4.8, 28.89], [1.89, 4.51, 26.66], [0.94, 2.65, 26.83], [5.36, 8.3, 37.51], [-1.17, 3.43, 37.78], [-1.19, 3.43, 35.59], [5.34, 8.31, 35.43], [5.36, 8.3, 33.28], [-1.17, 3.42, 33.28], [-1.27, 3.54, 31.11], [5.52, 8.31, 31.06], [5.25, 8.31, 28.81], [-1.06, 3.38, 28.85], [-1.37, 3.39, 26.61], [5.49, 8.24, 26.56], [-1.89, 8.3, 37.51], [-1.17, 10.39, 37.78], [-1.19, 10.4, 35.59], [-1.91, 8.31, 35.43], [-1.9, 8.3, 33.28], [-1.17, 10.39, 33.28], [-1.12, 10.23, 31.1], [-2.09, 8.25, 31.14], [-1.73, 8.18, 28.99], [-1.29, 10.33, 28.92], [-0.89, 10.19, 26.8], [-1.82, 8.22, 26.75], [-4.79, 6.91, 37.51], [-4.07, 9.0, 37.78], [-4.09, 9.01, 35.59], [-4.82, 6.91, 35.43], [-4.8, 6.9, 33.28], [-4.07, 8.99, 33.28], [-4.11, 9.19, 31.13], [-4.61, 6.95, 31.16], [-4.86, 7.1, 29.01], [-3.85, 9.03, 28.92], [-4.18, 8.99, 26.8], [-4.87, 6.91, 26.9], [-0.44, 12.49, 37.51], [0.28, 0.64, 37.78], [0.26, 0.64, 35.59], [-0.46, 12.49, 35.43], [-0.45, 12.48, 33.28], [0.28, 0.63, 33.28], [0.4, 0.49, 31.1], [-0.63, 12.43, 31.17], [-0.3, 12.27, 29.05], [0.13, 0.57, 28.94], [0.4, 0.66, 26.94], [-0.27, 12.48, 26.86], [-0.44, 5.52, 37.51], [0.28, 7.61, 37.78], [0.26, 7.61, 35.59], [-0.46, 5.52, 35.43], [-0.45, 5.51, 33.28], [0.28, 7.6, 33.28], [0.14, 7.68, 31.09], [-0.24, 5.49, 31.07], [-0.52, 5.55, 28.86], [0.46, 7.59, 28.9], [0.39, 7.76, 26.78], [-0.31, 5.55, 26.77], [-3.34, 4.12, 37.51], [-2.62, 6.21, 37.78], [-2.64, 6.22, 35.59], [-3.36, 4.13, 35.43], [-3.35, 4.12, 33.28], [-2.62, 6.21, 33.28], [-2.44, 6.07, 31.15], [-3.52, 4.12, 31.22], [-3.19, 4.07, 29.12], [-2.77, 6.24, 29.01], [-2.33, 6.18, 26.96], [-3.31, 4.26, 27.04], [1.01, 9.7, 37.51], [1.73, 11.79, 37.78], [1.71, 11.79, 35.59], [0.99, 9.7, 35.43], [1.01, 9.69, 33.28], [1.73, 11.78, 33.28], [1.59, 11.96, 31.13], [1.12, 9.7, 31.12], [0.97, 9.82, 28.89], [1.9, 11.87, 29.01], [1.67, 11.7, 26.89], [1.25, 9.67, 26.68], [2.46, 6.91, 37.51], [3.18, 9.0, 37.78], [3.16, 9.01, 35.59], [2.44, 6.91, 35.43], [2.46, 6.9, 33.28], [3.18, 8.99, 33.28], [3.33, 8.87, 31.12], [2.3, 6.91, 31.11], [2.63, 6.84, 28.89], [3.08, 9.03, 28.93], [3.46, 9.1, 26.78], [2.56, 6.95, 26.67]], "largest_force_eV_per_A": 0.177}, "run_times": ["structure search with the learned potential PET-MAD and D3 (267 atoms): 670 s on 16 vCPUs (Intel Xeon).", "r²SCAN+rVV10 potentials and edges of a bulk crystal in our DFT code (14 atoms): 5 s on 16 vCPUs (AMD EPYC).", "HSE06 band edges of a bulk crystal in our DFT code (14 atoms): 16 s on 16 vCPUs (AMD EPYC).", "r²SCAN+rVV10 relaxation of a slab in our DFT code, 4 runs (120 to 267 atoms): 69 to 1,857 s each on 16 vCPUs (AMD EPYC, Intel Xeon).", "r²SCAN+rVV10 single point of a slab in our DFT code (267 atoms): 254 s on 60 vCPUs (AMD EPYC).", "r²SCAN+rVV10 single point of a slab in our DFT code, 2 runs (120 to 147 atoms): 117 to 121 s each on 16 vCPUs (AMD EPYC)."]}